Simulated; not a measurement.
{"material": "P4/mmm NbIr(101) on Fm-3m CdO(100)", "family": "metals on semiconductors and insulators", "design": {"substrate": "CdO", "film": "NbIr", "fit": 1}, "method": "One abrupt interface between two stoichiometric slabs in vacuum, at 0 K, with the film strained to the substrate. Indices are on the axes of each space group's standard setting. Each crystal was relaxed beforehand in r²SCAN+rVV10 in VASP. The learned potential PET-MAD ranked its faces and endings, and with D3 chose the arrangement, and but for magnetic metals and some other magnets set the film's thinning and inner displacements and each slab's far face, which DFT holds as they are. r²SCAN+rVV10 in our DFT code (PAW, 480 eV, dipole correction) relaxed up to 6 Å on each side of the interface, and the same atoms of each slab alone, for up to three pairs of endings. The values are those of the pair with the highest work of separation less the cost of its two cuts, which is the potential's less what the bare slabs gain in DFT. Band edges are those of the unstrained bulk crystals in HSE06, plus any spin–orbit shift from r²SCAN in VASP, lined up by the atoms' potentials in each slab's middle, and followed to the interface along any field there.", "check_against_measurements": {"summary": "The barriers were compared with published measurements on 249 pairs, whatever face was measured and with a pair's two barriers related by its measured gap, and were 0.45 eV off for electrons and 0.53 for holes (root mean square), with the largest misses on wide gaps. Their differences between two substrates under one metal beat predicting none, though for electrons only narrowly without the gaps of over 5 eV, but those between two metals on one substrate didn't: they were 0.44 eV off against 0.38, though 70% of those measured at 0.2 eV or more had the right sign. The works were compared with those of 62 pairs, mostly from liquid drops on ceramics or glass and then raised by 28% (the median by which the solid metals' calculated surface energies exceed their liquids' measured surface tensions), and were 0.76 J/m² too high on average, most of all on nitrides, SiC and diamond, and their differences were worse than predicting none (1.04 against 0.54 J/m²). The dipole is unchecked. Where two metals' barriers were calculated to differ by 0.65 eV or more, the measured difference was typically a third of that, so a ranking of metals is the calculation's, and may not hold in real contacts. The 25 electron barriers that were calculated at 0.6 eV or less, with 1.5 eV or more for holes, were 0.5 eV too low on average. About a fifth of the library was added after this comparison: most of its magnets, ordered alloys and semimetals, every crystal of over 24 atoms, and those with Pr, Nd or a noble gas. Eleven electron barriers with those metals, seven of them Cr's, were then 0.77 eV off, or 0.43 without Cr on BN, which was 2.2 eV too low. Three more were stopped unfinished.", "properties": {"electron barrier": {"bar": "missed, with an error in a change of substrate of 0.63 eV, against a bar of 0.40 and 1.31 for predicting no change", "least_change_taken_as_resolved": "0.65 eV"}, "hole barrier": {"bar": "missed, with an error in a change of substrate of 0.80 eV, against a bar of 0.40 and 1.71 for predicting no change", "least_change_taken_as_resolved": "0.8 eV"}}, "failed": {"a barrier's change between two metals on one substrate": "an error of 0.44 eV, against a bar of 0.40 and 0.38 for predicting no change", "work of separation": "an error in a change of 1.04 J/m², against a bar of 0.45 and 0.54 for predicting no change"}}, "known_limit": "Against measurements of liquid metals on crystals with a gap, this method's works of separation did worse than predicting no change. They are those of ideal, clean faces, and can be many times the measured ones, above all on diamond, SiC and nitrides. Our DFT code often warns that a k-mesh, which is shifted off Γ, lacks the crystal's symmetry. For 107 bulk crystals with that warning, the HSE06 gaps were within 0.1 eV of VASP's. Its effect on the slabs is untested.", "warnings": ["Nothing tests how far the two crystals would react in time, or whether this interface could be grown. Other faces, endings or oxygen contents can give very different values."], "caution": "Some of these results are doubtful; see the notes after them.", "substrate": {"formula": "CdO", "space_group": "Fm-3m", "lattice_lengths_A": [4.706, 4.706, 4.706], "face": "(100)", "cells_in_the_ending": 1, "outer_planes_before_relaxing": "CdO, CdO at 2.4 Å", "on_the_relaxed_bare_face": "each element's outermost atom lies at a depth of 0.0 Å for O and 0.0 Å for Cd", "hse06_gap_eV": 0.88, "r2scan_rvv10_gap_without_spin_orbit_coupling_eV": 0.06, "spin_orbit_coupling_included": true, "bare_ionisation_energy_eV": 5.72, "bare_electron_affinity_eV": 4.84}, "film": {"formula": "NbIr", "space_group": "P4/mmm", "lattice_lengths_A": [2.853, 2.853, 3.857], "face": "(101)", "cells_in_the_ending": 1, "outer_planes_before_relaxing": "NbIr, NbIr at 2.3 Å", "on_the_relaxed_bare_face": "each element's outermost atom lies at a depth of 0.0 Å for Nb and 0.3 Å for Ir", "note": "The lattice lengths are the unstrained crystal's, and the bare levels the strained film's.", "bare_work_function_eV": 4.31}, "fit": "5 cells of NbIr(101) on 6 of CdO(100), with [10-1] along [001], in 66.4 Å² and 180 atoms; the film is strained by −1.0% and −1.9% in the plane and +1.5% along its normal", "values": {"electron_barrier_eV": -1.26, "hole_barrier_eV": 2.13, "work_of_separation_J_per_m2": 2.58, "shortest_distance_across_A": 1.89, "interface_dipole_eV": 0.73}, "standard_errors": {"electron_barrier_eV": 1.26, "hole_barrier_eV": 1.26, "interface_dipole_eV": 1.26}, "definitions": {"electron_barrier_eV": "The substrate's conduction edge less the Fermi level.", "hole_barrier_eV": "The Fermi level less the substrate's valence edge.", "work_of_separation_J_per_m2": "The energy to part the interface into two relaxed slabs, with the film still strained.", "shortest_distance_across_A": "The shortest distance between an atom of the substrate and one of the film.", "interface_dipole_eV": "How far joining raises the film's levels against the substrate's, from where a common vacuum level puts them.", "standard_errors": "Rough allowances for tied endings, a field in a slab, charge in r²SCAN's bands or a semimetal's gap on the k-mesh. They aren't statistical, and leave out the method's own error."}, "search": ["the learned potential PET-MAD, with D3's dispersion, relaxed 32 placings, and has a work of separation of 2.50 J/m² for this one", "CdO ends, before relaxing and in one cell of its face, in CdO, CdO at 2.4 Å", "NbIr ends, before relaxing and in one cell of its face, in NbIr, NbIr at 2.3 Å", "NbIr's (101) is (111) on the fcc-like axes that are often used for it"], "other_endings": [], "bonding": "shortest distance across 1.89 Å (Nb–O, the film's atom first); contacts within 1.17 times their covalent radii and 0.7 Å of both atoms' shortest: Nb–O 13.5 per nm² at 1.89–2.16 Å, Ir–O 4.5 per nm² at 2.08–2.15 Å, Ir–Cd 3.0 per nm² at 2.87–2.97 Å", "structure": {"cell_A": [[3.327, 3.327, 0.0], [-9.982, 9.982, 0.0], [0.0, 0.0, 50.4]], "symbols": "Cd O Cd O Cd O Cd O Cd O Cd O Cd O Cd O Cd O Cd O Cd O Cd O Cd O Cd O Cd O Cd O Cd O Cd O Cd O Cd O Cd O Cd O Cd O Cd O Cd O Cd O Cd O Cd O Cd O Cd O Cd O Cd O Cd O Cd O Cd O Cd O Cd O Cd O Cd O Cd O Cd O Cd O Cd O Cd O Cd O Cd O Cd O Cd O Cd O Cd O Cd O Cd O Cd O Cd O Cd O Cd O Cd O Cd O Cd O Cd O Nb Ir Nb Ir Nb Ir Nb Ir Nb Ir Nb Ir Nb Ir Nb Ir Nb Ir Nb Ir Nb Ir Nb Ir Nb Ir Nb Ir Nb Ir Nb Ir Nb Ir Nb Ir Nb Ir Nb Ir Nb Ir Nb Ir Nb Ir Nb Ir Nb Ir Nb Ir Nb Ir Nb Ir Nb Ir Nb Ir", "substrate_atoms": 120, "positions_from_the_learned_potential_A": [[-4.99, 8.32, 7.39], [-3.33, 9.98, 7.38], [-3.33, 9.98, 9.71], [-5.0, 8.32, 9.72], [-4.99, 8.32, 12.05], [-3.33, 9.98, 12.05], [-3.33, 9.98, 14.4], [-4.99, 8.32, 14.4], [-4.99, 8.32, 16.76], [-3.33, 9.98, 16.76], [-3.33, 9.98, 19.11], [-4.99, 8.32, 19.11], [-4.99, 8.32, 21.46], [-3.33, 9.98, 21.46], [-3.33, 9.98, 23.82], [-4.99, 8.32, 23.82], [-4.98, 8.31, 26.1], [-6.57, 6.57, 26.34], [-6.7, 6.9, 28.6], [-4.94, 8.25, 28.82], [-4.99, 11.64, 7.39], [-6.66, 9.98, 7.38], [-6.66, 9.98, 9.71], [-5.0, 11.64, 9.72], [-4.99, 11.65, 12.05], [-6.65, 9.98, 12.05], [-6.65, 9.98, 14.4], [-4.99, 11.65, 14.4], [-4.99, 11.65, 16.76], [-6.65, 9.98, 16.76], [-6.65, 9.98, 19.11], [-4.99, 11.65, 19.11], [-4.99, 11.65, 21.46], [-6.65, 9.98, 21.46], [-6.65, 9.98, 23.82], [-4.99, 11.65, 23.82], [-8.28, 8.37, 26.09], [-6.68, 9.96, 26.17], [-5.98, 10.41, 28.32], [-7.54, 9.45, 29.26], [-1.66, 4.99, 7.39], [-0.0, 6.65, 7.38], [-0.0, 6.65, 9.71], [-1.67, 4.99, 9.72], [-1.66, 4.99, 12.05], [-3.33, 3.33, 12.05], [-3.33, 3.33, 14.4], [-1.66, 4.99, 14.4], [-1.66, 4.99, 16.76], [-3.33, 3.33, 16.76], [-3.33, 3.33, 19.11], [-1.66, 4.99, 19.11], [-1.66, 4.99, 21.46], [-3.33, 3.33, 21.46], [-3.33, 3.33, 23.82], [-1.66, 4.99, 23.82], [-1.69, 4.97, 26.1], [-3.31, 3.34, 26.34], [-0.59, 6.18, 28.64], [-2.83, 4.09, 30.08], [-1.66, 8.32, 7.39], [-3.33, 6.65, 7.38], [-3.33, 6.65, 9.71], [-1.67, 8.32, 9.72], [-1.66, 8.32, 12.05], [-3.33, 6.65, 12.05], [-3.33, 6.65, 14.4], [-1.66, 8.32, 14.4], [-1.66, 8.32, 16.76], [-3.33, 6.65, 16.76], [-3.33, 6.65, 19.11], [-1.66, 8.32, 19.11], [-1.66, 8.32, 21.46], [-3.33, 6.65, 21.46], [-3.33, 6.65, 23.82], [-1.66, 8.32, 23.82], [-4.95, 4.97, 26.11], [-3.35, 6.65, 26.18], [-3.14, 6.99, 28.45], [-4.84, 5.96, 29.98], [-8.32, 11.64, 7.39], [-6.66, 13.31, 7.38], [3.32, 3.33, 9.71], [1.66, 1.66, 9.72], [1.66, 1.66, 12.05], [0.0, 0.0, 12.05], [0.0, 0.0, 14.4], [1.66, 1.66, 14.4], [1.66, 1.66, 16.76], [0.0, 0.0, 16.76], [0.0, 0.0, 19.11], [1.66, 1.66, 19.11], [1.66, 1.66, 21.46], [0.0, 0.0, 21.46], [0.0, 0.0, 23.82], [1.66, 1.66, 23.82], [1.65, 1.65, 26.18], [3.24, 3.38, 26.41], [-6.54, 13.11, 28.66], [1.29, 1.87, 28.85], [1.66, 4.99, 7.39], [-0.0, 3.33, 7.38], [-0.0, 3.33, 9.71], [1.66, 4.99, 9.72], [1.66, 4.99, 12.05], [-0.0, 3.33, 12.05], [-0.0, 3.33, 14.4], [1.66, 4.99, 14.4], [1.66, 4.99, 16.76], [-0.0, 3.33, 16.76], [-0.0, 3.33, 19.11], [1.66, 4.99, 19.11], [1.66, 4.99, 21.46], [-0.0, 3.33, 21.46], [-0.0, 3.33, 23.82], [1.66, 4.99, 23.82], [-1.68, 1.68, 26.1], [-0.01, 3.29, 26.16], [0.06, 3.62, 28.4], [-1.02, 2.06, 29.98], [-5.28, 7.61, 43.02], [-4.61, 10.27, 42.81], [-3.62, 9.27, 40.53], [-6.26, 8.62, 40.77], [-5.78, 7.11, 38.29], [-5.12, 9.77, 38.29], [-4.6, 8.29, 35.96], [-7.27, 7.62, 35.96], [-3.44, 9.54, 33.71], [-6.07, 8.81, 33.47], [-5.15, 7.84, 30.92], [-4.47, 10.4, 31.43], [-7.28, 9.61, 43.02], [-6.61, 12.27, 42.81], [-5.62, 11.26, 40.53], [-8.26, 10.62, 40.77], [-7.78, 9.11, 38.29], [-7.11, 11.77, 38.29], [-6.6, 10.29, 35.96], [-9.26, 9.62, 35.96], [-5.39, 11.49, 33.7], [-8.07, 10.81, 33.47], [-7.17, 9.73, 31.05], [-6.51, 12.42, 31.46], [0.71, 1.62, 43.02], [1.38, 4.29, 42.81], [2.37, 3.28, 40.53], [-0.27, 2.63, 40.77], [0.21, 1.12, 38.29], [0.87, 3.79, 38.29], [1.39, 2.3, 35.96], [-1.28, 1.63, 35.96], [2.63, 3.47, 33.72], [-0.06, 2.81, 33.44], [0.91, 1.73, 30.82], [1.43, 4.33, 31.54], [-1.29, 3.62, 43.02], [-0.62, 6.28, 42.81], [0.37, 5.27, 40.53], [-2.27, 4.63, 40.77], [-1.79, 3.12, 38.29], [-1.12, 5.78, 38.29], [-0.61, 4.3, 35.96], [-3.27, 3.63, 35.96], [0.62, 5.48, 33.78], [-2.09, 4.81, 33.48], [-1.1, 3.74, 31.15], [-0.57, 6.35, 31.59], [-3.28, 5.62, 43.02], [-2.62, 8.28, 42.81], [-1.62, 7.27, 40.53], [-4.27, 6.63, 40.77], [-3.78, 5.12, 38.29], [-3.12, 7.78, 38.29], [-2.61, 6.29, 35.96], [-5.27, 5.63, 35.96], [-1.43, 7.53, 33.78], [-4.1, 6.84, 33.44], [-3.15, 5.81, 31.15], [-2.56, 8.35, 31.53]], "relaxed_positions_A": [[-4.99, 8.32, 7.39], [-3.33, 9.98, 7.38], [-3.33, 9.98, 9.71], [-5.0, 8.32, 9.72], [-4.99, 8.32, 12.05], [-3.33, 9.98, 12.05], [-3.33, 9.98, 14.4], [-4.99, 8.32, 14.4], [-4.99, 8.32, 16.76], [-3.33, 9.98, 16.76], [-3.33, 9.98, 19.11], [-4.99, 8.32, 19.11], [-4.99, 8.32, 21.46], [-3.33, 9.98, 21.46], [-3.33, 9.98, 23.82], [-4.99, 8.32, 23.82], [-4.99, 8.32, 26.13], [-6.59, 6.6, 26.35], [-6.79, 6.94, 28.67], [-4.97, 8.25, 28.83], [-4.99, 11.64, 7.39], [-6.66, 9.98, 7.38], [-6.66, 9.98, 9.71], [-5.0, 11.64, 9.72], [-4.99, 11.65, 12.05], [-6.65, 9.98, 12.05], [-6.65, 9.98, 14.4], [-4.99, 11.65, 14.4], [-4.99, 11.65, 16.76], [-6.65, 9.98, 16.76], [-6.65, 9.98, 19.11], [-4.99, 11.65, 19.11], [-4.99, 11.65, 21.46], [-6.65, 9.98, 21.46], [-6.65, 9.98, 23.82], [-4.99, 11.65, 23.82], [-8.3, 8.36, 26.1], [-6.71, 9.94, 26.09], [-6.09, 10.43, 28.26], [-7.56, 9.29, 29.16], [-1.66, 4.99, 7.39], [-0.0, 6.65, 7.38], [-0.0, 6.65, 9.71], [-1.67, 4.99, 9.72], [-1.66, 4.99, 12.05], [-3.33, 3.33, 12.05], [-3.33, 3.33, 14.4], [-1.66, 4.99, 14.4], [-1.66, 4.99, 16.76], [-3.33, 3.33, 16.76], [-3.33, 3.33, 19.11], [-1.66, 4.99, 19.11], [-1.66, 4.99, 21.46], [-3.33, 3.33, 21.46], [-3.33, 3.33, 23.82], [-1.66, 4.99, 23.82], [-1.68, 4.99, 26.12], [-3.3, 3.35, 26.2], [-0.62, 6.16, 28.65], [-2.79, 4.08, 30.12], [-1.66, 8.32, 7.39], [-3.33, 6.65, 7.38], [-3.33, 6.65, 9.71], [-1.67, 8.32, 9.72], [-1.66, 8.32, 12.05], [-3.33, 6.65, 12.05], [-3.33, 6.65, 14.4], [-1.66, 8.32, 14.4], [-1.66, 8.32, 16.76], [-3.33, 6.65, 16.76], [-3.33, 6.65, 19.11], [-1.66, 8.32, 19.11], [-1.66, 8.32, 21.46], [-3.33, 6.65, 21.46], [-3.33, 6.65, 23.82], [-1.66, 8.32, 23.82], [-4.96, 4.98, 26.13], [-3.38, 6.65, 26.17], [-3.15, 7.05, 28.45], [-4.82, 5.97, 30.03], [-8.32, 11.64, 7.39], [-6.66, 13.31, 7.38], [3.32, 3.33, 9.71], [1.66, 1.66, 9.72], [1.66, 1.66, 12.05], [0.0, 0.0, 12.05], [0.0, 0.0, 14.4], [1.66, 1.66, 14.4], [1.66, 1.66, 16.76], [0.0, 0.0, 16.76], [0.0, 0.0, 19.11], [1.66, 1.66, 19.11], [1.66, 1.66, 21.46], [0.0, 0.0, 21.46], [0.0, 0.0, 23.82], [1.66, 1.66, 23.82], [1.65, 1.65, 26.19], [3.25, 3.38, 26.41], [-6.52, 13.15, 28.71], [1.36, 1.83, 28.85], [1.66, 4.99, 7.39], [-0.0, 3.33, 7.38], [-0.0, 3.33, 9.71], [1.66, 4.99, 9.72], [1.66, 4.99, 12.05], [0.0, 3.33, 12.05], [0.0, 3.33, 14.4], [1.66, 4.99, 14.4], [1.66, 4.99, 16.76], [0.0, 3.33, 16.76], [0.0, 3.33, 19.11], [1.66, 4.99, 19.11], [1.66, 4.99, 21.46], [0.0, 3.33, 21.46], [0.0, 3.33, 23.82], [1.66, 4.99, 23.82], [-1.68, 1.68, 26.12], [-0.0, 3.27, 26.15], [0.15, 3.61, 28.42], [-0.94, 2.05, 30.02], [-5.21, 7.66, 43.02], [-4.54, 10.32, 42.8], [-3.55, 9.31, 40.53], [-6.19, 8.67, 40.77], [-5.71, 7.16, 38.28], [-5.04, 9.82, 38.28], [-4.53, 8.34, 35.95], [-7.2, 7.67, 35.95], [-3.4, 9.55, 33.71], [-6.04, 8.83, 33.46], [-5.15, 7.87, 30.95], [-4.47, 10.37, 31.46], [-7.21, 9.66, 43.02], [-6.54, 12.32, 42.8], [-5.54, 11.31, 40.53], [-8.19, 10.67, 40.77], [-7.71, 9.16, 38.28], [-7.04, 11.82, 38.28], [-6.53, 10.33, 35.95], [-9.19, 9.67, 35.95], [-5.37, 11.49, 33.72], [-8.04, 10.82, 33.46], [-7.18, 9.69, 30.97], [-6.5, 12.38, 31.47], [0.78, 1.67, 43.02], [1.45, 4.33, 42.8], [2.44, 3.32, 40.53], [-0.2, 2.68, 40.77], [0.28, 1.17, 38.28], [0.94, 3.83, 38.28], [1.46, 2.35, 35.95], [-1.21, 1.68, 35.95], [2.67, 3.48, 33.71], [-0.01, 2.83, 33.47], [0.99, 1.71, 30.9], [1.43, 4.31, 31.51], [-1.22, 3.67, 43.02], [-0.55, 6.33, 42.8], [0.44, 5.32, 40.53], [-2.2, 4.68, 40.77], [-1.72, 3.17, 38.28], [-1.05, 5.83, 38.28], [-0.54, 4.34, 35.95], [-3.2, 3.68, 35.95], [0.67, 5.5, 33.76], [-2.04, 4.84, 33.5], [-1.07, 3.7, 31.18], [-0.57, 6.3, 31.59], [-3.21, 5.66, 43.02], [-2.55, 8.33, 42.8], [-1.55, 7.32, 40.53], [-4.2, 6.67, 40.77], [-3.71, 5.16, 38.28], [-3.05, 7.83, 38.28], [-2.54, 6.34, 35.95], [-5.2, 5.67, 35.95], [-1.38, 7.55, 33.76], [-4.05, 6.87, 33.47], [-3.15, 5.79, 31.19], [-2.57, 8.31, 31.51]], "largest_force_eV_per_A": 0.039}, "notes_on_the_results": {"warnings": ["r²SCAN all but closes CdO's gap, so its edges are less sure.", "The Fermi level has reached r²SCAN's own conduction band, whose carriers hold it back, so the barriers are less sure. The edges are read just behind the relaxed atoms.", "A negative barrier's size isn't reliable, since the edges were corrected after the charge had settled, and the k-mesh misses the band's extremum. It means that there is little or no barrier, and that the other is about the gap.", "The joined cell has rearranged, moving an atom of O in CdO by 2.2 Å, and another search could end elsewhere.", "The crystals have begun to react or mix, and the values include that. These atoms have lost at least half of their shortest bonds to their own crystal, and are bonded to the other: 1 Cd of CdO (from O to Ir) and 3 O of CdO (from Cd to Nb)."]}, "run_times": ["structure search with the learned potential PET-MAD and D3 (180 atoms): 489 s on 16 vCPUs (AMD EPYC).", "r²SCAN+rVV10 potentials and edges of a bulk crystal in our DFT code (2 atoms): 6 s on 16 vCPUs (AMD EPYC).", "HSE06 band edges of a bulk crystal in our DFT code (2 atoms): 5 s on 16 vCPUs (AMD EPYC).", "r²SCAN+rVV10 relaxation of a slab in our DFT code, 3 runs (60 to 180 atoms): 215 to 1,281 s each on 16 vCPUs (AMD EPYC).", "r²SCAN+rVV10 single point of a slab in our DFT code (180 atoms): 278 s on 60 vCPUs (AMD EPYC).", "r²SCAN+rVV10 single point of a slab in our DFT code, 2 runs (60 to 120 atoms): 54 to 184 s each on 16 vCPUs (AMD EPYC)."]}